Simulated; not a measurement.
{"series": "Guests on sites of N at the top of the slip by 1/2[1 -1 0] on (1 1 0) in rock-salt TiN", "what_changes": "the guest", "about": "These values are gathered from the members' own records, and the series may have further members that aren't given here. A pair of members is compared in the methods that have both. The methods disagree on it if two put it in opposite orders, each by more than any stated margin, and it's otherwise too close to tell if one is within that margin. Signs are counted likewise. A percentage is null where the mean size is within the margin. Agreement between methods doesn't show that they're right.", "quantities": [{"quantity": "the segregation energy on the site nearest the fault's middle, in eV", "methods_and_checks": ["Each energy is against a site far from the fault, and is negative where the fault binds the guest. r²SCAN relaxed a member in our DFT code, with plane waves and PAW, and any other functional is a single point on that structure, scaled to its own volume but for HSE06 and TASK. These segregation energies haven't been checked against measurements."], "members": [{"member": "a vacancy of N", "r2SCAN": 0.059, "PBEsol": 0.074, "RPBE": 0.11, "r2SCAN in VASP": 0.067}, {"member": "B on a site of N", "r2SCAN": 0.641, "PBEsol": 0.623, "RPBE": 0.662, "r2SCAN in VASP": 0.656}, {"member": "C on a site of N", "r2SCAN": 0.454, "PBEsol": 0.461, "RPBE": 0.467}, {"member": "O on a site of N", "r2SCAN": -0.383, "PBEsol": -0.442, "RPBE": -0.373}, {"member": "F on a site of N", "note": "The two farthest sites differ by 0.031 eV, or 4% of the largest energy near the fault, so the reference is that uncertain.", "r2SCAN": -0.607, "PBEsol": -0.682, "RPBE": -0.56}, {"member": "Si on a site of N", "r2SCAN": -0.978, "PBEsol": -1.136, "RPBE": -0.893}, {"member": "Cl on a site of N", "r2SCAN": -0.855, "PBEsol": -0.962, "RPBE": -0.825}], "agreement": {"margin": 0.01, "all methods": {"on_each_member's_sign": {"agree": 7, "disagree": 0}, "on_each_pair's_order": {"agree": 21, "disagree": 0}}, "PBEsol against r2SCAN": {"on_each_member's_sign": {"agree": 7, "disagree": 0}, "on_each_pair's_order": {"agree": 21, "disagree": 0}, "mean_difference": -0.0564, "mean_absolute_difference_as_percent_of_the_mean_size": 11.0, "mean_absolute_difference_in_changes_between_members_as_percent_of_their_mean_size": 9.9}, "RPBE against r2SCAN": {"on_each_member's_sign": {"agree": 7, "disagree": 0}, "on_each_pair's_order": {"agree": 21, "disagree": 0}, "mean_difference": 0.0367, "mean_absolute_difference_as_percent_of_the_mean_size": 6.5, "mean_absolute_difference_in_changes_between_members_as_percent_of_their_mean_size": 4.0}, "r2SCAN in VASP against r2SCAN": {"on_each_member's_sign": {"agree": 2, "disagree": 0}, "on_each_pair's_order": {"agree": 1, "disagree": 0}, "mean_difference": 0.0115, "mean_absolute_difference_as_percent_of_the_mean_size": 3.3, "mean_absolute_difference_in_changes_between_members_as_percent_of_their_mean_size": 1.2}}}, {"quantity": "the segregation energy on the next site, 2.4 Å from the fault's middle, in eV", "methods_and_checks": ["Each energy is against a site far from the fault, and is negative where the fault binds the guest. r²SCAN relaxed a member in our DFT code, with plane waves and PAW, and any other functional is a single point on that structure, scaled to its own volume but for HSE06 and TASK. These segregation energies haven't been checked against measurements."], "members": [{"member": "a vacancy of N", "r2SCAN": 0.446, "PBEsol": 0.57, "RPBE": 0.492, "r2SCAN in VASP": 0.428}, {"member": "B on a site of N", "r2SCAN": -0.105, "PBEsol": -0.049, "RPBE": -0.065, "r2SCAN in VASP": -0.103}, {"member": "C on a site of N", "r2SCAN": -0.086, "PBEsol": -0.061, "RPBE": -0.068}, {"member": "O on a site of N", "r2SCAN": 0.354, "PBEsol": 0.337, "RPBE": 0.359}, {"member": "F on a site of N", "note": "The two farthest sites differ by 0.031 eV, or 4% of the largest energy near the fault, so the reference is that uncertain.", "r2SCAN": 0.714, "PBEsol": 0.801, "RPBE": 0.756}, {"member": "Si on a site of N", "r2SCAN": -0.556, "PBEsol": -0.444, "RPBE": -0.425}, {"member": "Cl on a site of N", "r2SCAN": 0.308, "PBEsol": 0.387, "RPBE": 0.391}], "agreement": {"margin": 0.01, "all methods": {"on_each_member's_sign": {"agree": 7, "disagree": 0}, "on_each_pair's_order": {"agree": 19, "disagree": 2}}, "PBEsol against r2SCAN": {"on_each_member's_sign": {"agree": 7, "disagree": 0}, "on_each_pair's_order": {"agree": 19, "disagree": 2}, "mean_difference": 0.0666, "mean_absolute_difference_as_percent_of_the_mean_size": 19.5, "mean_absolute_difference_in_changes_between_members_as_percent_of_their_mean_size": 11.7}, "RPBE against r2SCAN": {"on_each_member's_sign": {"agree": 7, "disagree": 0}, "on_each_pair's_order": {"agree": 19, "disagree": 1, "too_close_to_tell": 1}, "mean_difference": 0.0521, "mean_absolute_difference_as_percent_of_the_mean_size": 14.2, "mean_absolute_difference_in_changes_between_members_as_percent_of_their_mean_size": 9.6}, "r2SCAN in VASP against r2SCAN": {"on_each_member's_sign": {"agree": 2, "disagree": 0}, "on_each_pair's_order": {"agree": 1, "disagree": 0}, "mean_difference": -0.008, "mean_absolute_difference_as_percent_of_the_mean_size": 3.6, "mean_absolute_difference_in_changes_between_members_as_percent_of_their_mean_size": 3.6}}}]}